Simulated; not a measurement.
{"series": "Paramagnetic pairs with N on a site of O in bixbyite Y₂O₃, at the charge -1", "what_changes": "its partner (a small v is a vacancy)", "about": "These values are gathered from the members' own records, and the series may have further members that aren't given here. A pair of members is compared in the methods that have both. The methods disagree on it if two put it in opposite orders, each by more than any stated margin, and it's otherwise too close to tell if one is within that margin. Signs are counted likewise. A percentage is null where the mean size is within the margin. Agreement between methods doesn't show that they're right.", "quantities": [{"quantity": "the principal hyperfine coupling of ¹⁷O, for the shell and along the axis where it's largest in HSE06, in MHz", "methods_and_checks": ["These are calculated by DFT in VASP, in HSE06, a dielectric-dependent PBE0, r²SCAN and PBEsol, all at HSE06's static structure, with no spin–orbit coupling. Even in the hybrids, a small isotropic part can be off by tens of per cent or more for that reason, as each record's tests on radicals show. Each cell has one k-point. For the same spin density a coupling goes as 1/S. Against measured couplings, HSE06's median error in size was 7% for nuclei other than transition-metal guests' own, which passed our check, and 39% for those, which missed it: d³ and d⁵ ions were too small, and the d⁷ and d⁸ ions of Co, Ni and Cu too large."], "members": [{"member": "Ca_Y, S = 1/2", "note": "on site 2 of Y's 2 kinds (6 O at a mean 2.28 Å in the crystal)", "HSE06": -19.9, "DD-PBE0": -19.7, "r²SCAN": -24.1, "PBEsol": -23.6}, {"member": "F_O, S = 1/2", "note": "never the lowest charge", "HSE06": -22.8, "DD-PBE0": -23.4, "r²SCAN": -25.6, "PBEsol": -19.6}, {"member": "Ge_Y, S = 1/2", "note": "on site 2 of Y's 2 kinds (6 O at a mean 2.28 Å in the crystal); never the lowest charge", "HSE06": -109.0, "DD-PBE0": -110.0, "r²SCAN": -112.0, "PBEsol": -105.0}, {"member": "H_i, S = 1/2", "note": "never the lowest charge", "HSE06": -21.9, "DD-PBE0": -22.6, "r²SCAN": -24.7, "PBEsol": -18.7}, {"member": "Hf_Y, S = 1/2", "note": "on site 2 of Y's 2 kinds (6 O at a mean 2.28 Å in the crystal)", "HSE06": -23.1, "DD-PBE0": -23.7, "r²SCAN": -25.7, "PBEsol": -19.8}, {"member": "N_O, S = 1/2", "note": "never the lowest charge", "HSE06": -7.01, "DD-PBE0": -6.87, "r²SCAN": -8.41, "PBEsol": -8.54}, {"member": "Si_Y, S = 1/2", "note": "on site 2 of Y's 2 kinds (6 O at a mean 2.28 Å in the crystal); never the lowest charge", "HSE06": -37.6, "DD-PBE0": -38.1, "r²SCAN": -39.1, "PBEsol": -35.4}, {"member": "v_Y, S = 1/2", "note": "on site 2 of Y's 2 kinds (6 O at a mean 2.28 Å in the crystal); never the lowest charge", "HSE06": -98.3, "DD-PBE0": -98.6, "r²SCAN": -112.0, "PBEsol": -87.9}], "agreement": {"margin": 1.0, "all methods": {"on_each_member's_sign": {"agree": 8, "disagree": 0}, "on_each_pair's_order": {"agree": 21, "disagree": 3, "too_close_to_tell": 4}}, "DD-PBE0 against HSE06": {"on_each_member's_sign": {"agree": 8, "disagree": 0}, "on_each_pair's_order": {"agree": 26, "disagree": 0, "too_close_to_tell": 2}, "mean_difference": -0.42, "mean_absolute_difference_as_percent_of_the_mean_size": 1.2, "mean_absolute_difference_in_changes_between_members_as_percent_of_their_mean_size": 1.2}, "r²SCAN against HSE06": {"on_each_member's_sign": {"agree": 8, "disagree": 0}, "on_each_pair's_order": {"agree": 23, "disagree": 0, "too_close_to_tell": 5}, "mean_difference": -4.0, "mean_absolute_difference_as_percent_of_the_mean_size": 9.4, "mean_absolute_difference_in_changes_between_members_as_percent_of_their_mean_size": 8.7}, "PBEsol against HSE06": {"on_each_member's_sign": {"agree": 8, "disagree": 0}, "on_each_pair's_order": {"agree": 23, "disagree": 3, "too_close_to_tell": 2}, "mean_difference": 2.63, "mean_absolute_difference_as_percent_of_the_mean_size": 9.3, "mean_absolute_difference_in_changes_between_members_as_percent_of_their_mean_size": 11.2}}}, {"quantity": "the principal hyperfine coupling of ⁸⁹Y, for the shell and along the axis where it's largest in HSE06, in MHz", "methods_and_checks": ["These are calculated by DFT in VASP, in HSE06, a dielectric-dependent PBE0, r²SCAN and PBEsol, all at HSE06's static structure, with no spin–orbit coupling. Even in the hybrids, a small isotropic part can be off by tens of per cent or more for that reason, as each record's tests on radicals show. Each cell has one k-point. For the same spin density a coupling goes as 1/S. Against measured couplings, HSE06's median error in size was 7% for nuclei other than transition-metal guests' own, which passed our check, and 39% for those, which missed it: d³ and d⁵ ions were too small, and the d⁷ and d⁸ ions of Co, Ni and Cu too large."], "members": [{"member": "Ca_Y, S = 1/2", "note": "on site 2 of Y's 2 kinds (6 O at a mean 2.28 Å in the crystal)", "HSE06": 9.27, "DD-PBE0": 9.39, "r²SCAN": 10.2, "PBEsol": 8.44}, {"member": "F_O, S = 1/2", "note": "never the lowest charge", "HSE06": -40.1, "DD-PBE0": -40.6, "r²SCAN": -38.4, "PBEsol": -40.8}, {"member": "Ge_Y, S = 1/2", "note": "on site 2 of Y's 2 kinds (6 O at a mean 2.28 Å in the crystal); never the lowest charge", "HSE06": -17.1, "DD-PBE0": -17.2, "r²SCAN": -17.8, "PBEsol": -18.6}, {"member": "H_i, S = 1/2", "note": "never the lowest charge", "HSE06": -37.3, "DD-PBE0": -37.8, "r²SCAN": -34.8, "PBEsol": -36.3}, {"member": "Hf_Y, S = 1/2", "note": "on site 2 of Y's 2 kinds (6 O at a mean 2.28 Å in the crystal)", "HSE06": -50.2, "DD-PBE0": -50.4, "r²SCAN": -47.9, "PBEsol": -54.8}, {"member": "N_O, S = 1/2", "note": "never the lowest charge", "HSE06": -38.2, "DD-PBE0": -38.7, "r²SCAN": -37.9, "PBEsol": -33.2}, {"member": "Si_Y, S = 1/2", "note": "on site 2 of Y's 2 kinds (6 O at a mean 2.28 Å in the crystal); never the lowest charge", "HSE06": -86.4, "DD-PBE0": -86.9, "r²SCAN": -88.7, "PBEsol": -86.5}, {"member": "v_Y, S = 1/2", "note": "on site 2 of Y's 2 kinds (6 O at a mean 2.28 Å in the crystal); never the lowest charge", "HSE06": 6.51, "DD-PBE0": 6.57, "r²SCAN": 7.7, "PBEsol": 6.11}], "agreement": {"margin": 1.0, "all methods": {"on_each_member's_sign": {"agree": 8, "disagree": 0}, "on_each_pair's_order": {"agree": 26, "disagree": 1, "too_close_to_tell": 1}}, "DD-PBE0 against HSE06": {"on_each_member's_sign": {"agree": 8, "disagree": 0}, "on_each_pair's_order": {"agree": 27, "disagree": 0, "too_close_to_tell": 1}, "mean_difference": -0.265, "mean_absolute_difference_as_percent_of_the_mean_size": 0.9, "mean_absolute_difference_in_changes_between_members_as_percent_of_their_mean_size": 0.8}, "r²SCAN against HSE06": {"on_each_member's_sign": {"agree": 8, "disagree": 0}, "on_each_pair's_order": {"agree": 26, "disagree": 0, "too_close_to_tell": 2}, "mean_difference": 0.74, "mean_absolute_difference_as_percent_of_the_mean_size": 4.2, "mean_absolute_difference_in_changes_between_members_as_percent_of_their_mean_size": 5.2}, "PBEsol against HSE06": {"on_each_member's_sign": {"agree": 8, "disagree": 0}, "on_each_pair's_order": {"agree": 27, "disagree": 0, "too_close_to_tell": 1}, "mean_difference": -0.266, "mean_absolute_difference_as_percent_of_the_mean_size": 5.0, "mean_absolute_difference_in_changes_between_members_as_percent_of_their_mean_size": 8.0}}}]}